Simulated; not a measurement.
{"subject": "Segregation of W to the Σ3 (112)[1-10] symmetric tilt boundary of Mo (bcc)", "series": ["Guests at the Σ3 (112)[1-10] symmetric tilt boundary of Mo (bcc), in which the guest changes", "W at the grain boundaries of Mo (bcc), in which the boundary changes", "W at the Σ3 (112)[1-10] symmetric tilt boundary of bcc metals, in which the host changes"], "method": "Plane-wave PAW r²SCAN, at a cutoff of 450 eV, with no spin–orbit coupling, zero-point energy or entropy. The periodic cell has 120 sites and one guest for every 0.73 nm² of the boundary, 8.9 Å from its images. Its size is fixed, and its second boundary, whose atoms are held, is 12.9 Å away. The learned potential PET-MAD proposed forms at the boundary from 18 starts. r²SCAN relaxed 3 of those forms, mostly the likeliest to be lowest. The perfect crystal, in a cell of 128 sites, was searched likewise. The starts had the guest both on sites and in holes, and an atom that it replaces goes to the perfect crystal. A guest beside a vacancy wasn't tried, and a large one may lie lower there. Relaxations ran to 0.015 eV/Å, looser than the program's default, on 6 k-points with a Gaussian smearing of 0.25 eV. Each energy is a single point on 30 k-points, at a smearing of 0.15 eV, with a search for lower electronic states, extrapolated to no smearing. In those the program solves a few k-points and interpolates to the rest, which isn't its default, and the search's trials take a coarser mesh. The other cells' meshes are about as dense. The other methods are such single points on r²SCAN's lowest structures, scaled to their own volume of Mo: PBEsol (330 eV, lengths × 0.9932) and RPBE (330 eV, lengths × 1.008). Neighbours are an element's atoms up to 1.25 times as far as its nearest. A segregation energy is a form's energy less that of the guest's lowest form in the perfect crystal, so a negative one means that the boundary binds it. Whether the guest would dissolve or precipitate isn't tested.", "known_errors": "In our tests on 14 cases in metals, twice the area moved the lowest segregation energy by 0.04 eV on average (6% of the mean size, and at most 0.20 eV), and the change in the work of separation by 0.05 eV on average (5% of the mean size, and at most 0.39 eV). Harder searches on other potentials found a form over 0.05 eV lower, in the bulk or at the boundary, in none of 40 random cases, and on the faces in 1 of 40.", "lab_check": "This sort missed its lab check, of segregation energies in metals. Differences between guests' enthalpies in one metal were off by 0.43 eV, or 139% of their measured size. The median of three of our higher-energy boundaries stood for a polycrystal. Ours is the lowest site's energy at 0 K, while a measurement is made hot, and averages over many sites.", "clean_boundary": {"method": "r²SCAN", "crystal": "bcc", "sigma": 3, "disorientation_deg": 60.0, "energy_J_m2": 0.627, "excess_volume_A": 0.07, "work_of_separation_J_m2": 5.64, "roomiest_hole_radius_A": 1.95, "roomiest_hole_radius_in_the_bulk_A": 1.76, "repeat_in_coincidence_cells": 1, "found_by": "A search of 3,682 trials on interatomic potentials, ranked by the learned PET-MAD, varied the grains' slide, the boundary's number of atoms and its repeat, at the crystal's composition. r²SCAN relaxed the lowest candidates, and this is the lowest of those that ended soundly, or the simplest that ties with it."}, "in_the_perfect_crystal": [{"form": "in place of Mo", "r²SCAN": {"site_without_the_guest": {"neighbours": "14 Mo at a mean 2.91 Å", "Voronoi_volume_A3": 15.6}, "guest_to_neighbours_A": {"Mo": [2.73, 2.73, 2.73, 2.73, 2.73, 2.73, 2.73, 2.73, 3.15, 3.15, 3.15, 3.15, 3.15, 3.15]}, "guest_Voronoi_volume_A3": 15.7, "largest_move_of_the_host_A": 0.0, "guest_Bader_charge_e": -0.18}}], "at_the_boundary": [{"form": "in place of Mo, on the plane (the roomiest site)", "such_places_per_nm2": 8.22, "r²SCAN": {"site_without_the_guest": {"neighbours": "14 Mo at a mean 2.94 Å", "Voronoi_volume_A3": 16.2}, "guest_to_neighbours_A": {"Mo": [2.73, 2.73, 2.76, 2.76, 2.77, 2.77, 2.77, 2.77, 3.17, 3.17, 3.17, 3.17, 3.18, 3.19]}, "guest_Voronoi_volume_A3": 16.2, "largest_move_of_the_host_A": 0.01, "guest_Bader_charge_e": -0.17, "segregation_energy_eV": 0.01}}, {"form": "in place of Mo, 2.6 Å from the plane (the tightest site)", "such_places_per_nm2": 16.45, "r²SCAN": {"site_without_the_guest": {"neighbours": "14 Mo at a mean 2.91 Å", "Voronoi_volume_A3": 15.6}, "guest_to_neighbours_A": {"Mo": [2.71, 2.71, 2.72, 2.73, 2.73, 2.73, 2.74, 2.76, 3.14, 3.14, 3.14, 3.14, 3.15, 3.18]}, "guest_Voronoi_volume_A3": 15.7, "largest_move_of_the_host_A": 0.01, "guest_Bader_charge_e": -0.17, "segregation_energy_eV": 0.02}}, {"form": "in place of Mo, 1.4 Å from the plane", "such_places_per_nm2": 16.45, "r²SCAN": {"site_without_the_guest": {"neighbours": "13 Mo at a mean 2.89 Å", "Voronoi_volume_A3": 15.9}, "guest_to_neighbours_A": {"Mo": [2.7, 2.71, 2.71, 2.72, 2.73, 2.73, 2.77, 2.77, 3.13, 3.14, 3.14, 3.16, 3.17]}, "guest_Voronoi_volume_A3": 15.9, "largest_move_of_the_host_A": 0.02, "guest_Bader_charge_e": -0.18, "segregation_energy_eV": 0.06}}], "lowest_form": {"segregation_energy_eV": {"r²SCAN": 0.01, "PBEsol": 0.01, "RPBE": 0.01}, "agreement": "In r²SCAN, PBEsol and RPBE the value is within 0.05 eV of zero."}, "cohesion": {"method": "The cell is parted at the weakest cut that was found for the clean boundary (others may be as weak) by 13 Å of vacuum, with a dipole correction, and relaxed. The change in the work of separation is the guest's energy on the faces less that in its lowest form at the boundary (Rice and Wang's measure), so a positive one strengthens it and a negative one embrittles it. This is ideal brittle parting, with no plasticity, and it matters only as far as the guest gathers there. r²SCAN relaxed 3 of the potential's forms on the faces.", "lab_check": "This sort passed its lab check, of the sign of a guest's effect on cohesion in metals. Most of those measurements are loose, and the size of the change is unchecked.", "with_the_guest_in_its_lowest_form_on_or_just_under_either_face": {"form": "in place of Mo, 2.4 Å beneath the outermost plane of a face", "r²SCAN": {"site_without_the_guest": {"neighbours": "11 Mo at a mean 2.81 Å", "Voronoi_volume_A3": 15.3}, "guest_to_neighbours_A": {"Mo": [2.54, 2.72, 2.72, 2.73, 2.73, 2.76, 2.76, 2.76, 3.04, 3.11, 3.11, 3.15, 3.16, 3.16]}, "guest_Voronoi_volume_A3": 15.3, "largest_move_of_the_host_A": 0.02, "guest_Bader_charge_e": -0.04, "change_in_work_function_eV": 0.01, "segregation_energy_eV": 0.01}, "change_in_work_of_separation_eV_per_guest": {"r²SCAN": 0.0, "PBEsol": 0.01, "RPBE": 0.0}, "at_this_coverage": {"r²SCAN": {"J_m2": 0.0, "percent_of_the_clean_work": 0.0}}, "agreement": "In r²SCAN, PBEsol and RPBE the value is within 0.05 eV of zero."}, "with_the_guest_left_where_that_cut_finds_it": {"form": "in place of Mo, in the outermost plane of a face", "r²SCAN": {"site_without_the_guest": {"neighbours": "8 Mo at a mean 2.80 Å"}, "guest_to_neighbours_A": {"Mo": [2.5, 2.64, 2.64, 2.7, 2.72, 3.04, 3.05, 3.05]}, "largest_move_of_the_host_A": 0.03, "guest_Bader_charge_e": -0.27, "change_in_work_function_eV": 0.04, "segregation_energy_eV": 0.35}, "change_in_work_of_separation_eV_per_guest": {"r²SCAN": 0.34, "PBEsol": 0.3, "RPBE": 0.31}, "at_this_coverage": {"r²SCAN": {"J_m2": 0.07, "percent_of_the_clean_work": 1.3}}, "agreement": "The methods agree on the sign. In r²SCAN, PBEsol and RPBE it raises the work of this parting, which isn't the easiest. They span 0.04 eV, or 12% of the largest."}}, "structure": {"about": "The lowest form at the boundary, relaxed in r²SCAN, in Å, from the guest outwards. The boundary is normal to z.", "cell": [[8.912, 0.0, 0.0], [4.456, 8.186, 0.0], [0.0, 0.0, 25.87]], "atoms": "W 0.00 0.00 0.00; Mo 0.00 2.73 0.00; Mo 0.00 -2.73 0.00; Mo 0.00 -0.91 2.61; Mo 0.00 -0.90 -2.61; Mo -2.23 0.92 1.36; Mo 2.23 0.92 1.36; Mo -2.23 0.93 -1.36; Mo 2.23 0.93 -1.36; Mo -2.22 -1.80 -1.36; Mo 2.23 -1.80 -1.36; Mo -2.23 -1.81 1.35; Mo 2.23 -1.81 1.35; Mo 0.00 1.82 2.61; Mo 0.00 1.83 -2.61; Mo 4.46 0.00 0.00; Mo 0.00 -3.63 -2.61; Mo 0.00 -3.63 2.61; Mo -2.23 3.65 1.36; Mo -2.22 0.02 3.90; Mo 2.23 3.65 1.36; Mo -2.22 0.02 -3.90; Mo 2.23 0.02 3.90; Mo -2.23 3.66 -1.36; Mo 2.23 0.02 -3.90; Mo 2.23 3.66 -1.36; Mo -4.46 -2.72 0.00; Mo 4.46 2.73 0.00; Mo -2.22 -2.70 -3.90; Mo -2.22 -2.71 3.90; Mo -4.45 -0.90 -2.61; Mo -4.45 -0.90 2.61; Mo 2.23 -2.71 3.90; Mo 2.23 -2.70 -3.90; Mo 0.00 0.92 5.18; Mo -2.22 2.75 3.90; Mo 0.01 0.93 -5.18; Mo 2.23 2.75 3.90; Mo -2.22 2.75 -3.90; Mo 2.23 2.75 -3.90; Mo 4.46 1.82 2.61; Mo 0.00 -1.80 5.18; Mo 4.46 1.83 -2.61; Mo 0.01 -1.80 -5.18; Mo -4.45 -3.63 -2.61; Mo -4.45 -3.63 2.61; Mo 0.00 3.65 5.17; Mo 0.01 3.66 -5.18; Mo 4.46 0.93 5.18; Mo -2.22 -0.90 6.47; Mo -2.22 -0.89 -6.47; Mo 2.23 -0.90 6.47; Mo 4.46 0.93 -5.18; Mo 2.23 -0.89 -6.47; Mo -4.45 -1.80 5.18; Mo -4.45 -1.80 -5.18; Mo -2.22 1.83 6.47; Mo 2.23 1.83 6.47; Mo -2.22 1.84 -6.47; Mo 2.23 1.84 -6.47; Mo -2.22 -3.62 6.47; Mo -2.22 -3.62 -6.47; Mo 2.23 -3.62 6.47; Mo 2.23 -3.62 -6.47; Mo 4.46 3.65 5.18; Mo 4.46 3.66 -5.18; Mo 0.01 0.01 7.76; Mo 0.01 0.01 -7.76; Mo 0.01 -2.72 7.76; Mo 0.01 -2.72 -7.76; Mo 0.01 2.74 7.76; Mo 0.01 2.74 -7.76; Mo 4.46 0.01 7.76; Mo 4.46 0.01 -7.76; Mo -4.45 -2.72 7.76; Mo -4.45 -2.72 -7.76; Mo -2.22 0.92 9.04; Mo 2.23 0.92 9.04; Mo -2.22 0.92 -9.04; Mo 2.23 0.92 -9.04; Mo 4.46 2.74 7.76; Mo 4.46 2.74 -7.76; Mo -2.22 -1.81 9.04; Mo 2.23 -1.81 9.04; Mo -2.22 -1.81 -9.04; Mo 2.23 -1.81 -9.04; Mo -2.22 3.64 9.04; Mo 2.23 3.64 9.04; Mo -2.22 3.65 -9.04; Mo 2.23 3.65 -9.04; Mo 0.01 -0.89 10.32; Mo 0.01 -0.89 -10.33; Mo 0.01 1.84 10.32; Mo 0.01 1.84 -10.33; Mo 0.01 -3.62 10.32; Mo 0.01 -3.61 -10.33; Mo -4.45 -0.89 10.32; Mo -4.45 -0.89 -10.33; Mo 4.46 1.84 10.32; Mo 4.46 1.84 -10.33; Mo -2.22 0.01 11.58; Mo 2.24 0.01 11.58; Mo -2.22 0.01 -11.58; Mo 2.24 0.01 -11.58; Mo -4.45 -3.62 10.32; Mo -4.45 -3.61 -10.33; Mo -2.22 -2.72 11.58; Mo 2.24 -2.72 11.58; Mo -2.22 -2.72 -11.58; Mo -2.22 2.74 11.58; Mo 2.24 -2.72 -11.58; Mo 2.24 2.74 11.58; Mo -2.22 2.74 -11.58; Mo 2.24 2.74 -11.58; Mo 0.01 0.94 12.93; Mo 0.01 -1.79 12.93; Mo 0.01 3.67 12.93; Mo 4.47 0.94 12.93; Mo -4.45 -1.79 12.93; Mo 4.47 3.67 12.93"}, "run_times": ["relaxations with the learned potential PET-MAD, which propose the guest's sites, 3 runs (120 to 128 atoms): 54 to 237 s each on 16 vCPUs (AMD EPYC, Intel Xeon).", "r²SCAN relaxation, 9 runs (120 to 129 atoms): 177 to 510 s each on 8 vCPUs (AMD EPYC).", "r²SCAN single point, with a search for lower electronic states, in the DFT code, 2 runs (120 to 128 atoms): 340 to 486 s each on 16 vCPUs (AMD EPYC).", "r²SCAN single point, with a search for lower electronic states, in the DFT code, 6 runs (120 to 128 atoms): 34 to 71 s each on one H200.", "PBEsol stresses of the perfect crystal, for its lattice, in the DFT code (1 atoms): 5 s on 16 vCPUs (AMD EPYC).", "PBEsol single point, with a search for lower electronic states, in the DFT code, 5 runs (120 to 128 atoms): 20 to 34 s each on one H200.", "RPBE stresses of the perfect crystal, for its lattice, in the DFT code (1 atoms): 4 s on 16 vCPUs (AMD EPYC).", "RPBE single point, with a search for lower electronic states, in the DFT code, 6 runs (120 to 128 atoms): 20 to 38 s each on one H200.", "RPBE single point, with a search for lower electronic states, in the DFT code (128 atoms): 17 s on one H100.", "r²SCAN single point, with a search for lower electronic states, in the DFT code, 2 runs (120 atoms): 44 to 74 s each on one H100.", "r²SCAN relaxation, in which at least one calculation stopped for want of memory, 5 runs: 344 to 960 s each on 8 vCPUs (AMD EPYC).", "r²SCAN relaxation (120 atoms): 177 s on 16 vCPUs (AMD EPYC).", "r²SCAN relaxation, 4 runs (120 atoms): 12 to 23 s each on one H200.", "PBEsol single point, with a search for lower electronic states, in the DFT code, 2 runs (120 atoms): 29 to 32 s each on one H100."]}